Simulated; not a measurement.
{"formula": "Y2RhIn", "space_group": "P4/mmm", "property": "orbital make-up of the electronic states", "method": {"name": "r²SCAN, with Löwdin's projections of the states", "program": "our DFT code", "known_error": "In our tests on 61 crystals, our DFT code and VASP agreed within 0.05 eV on a centre and 1 point on a share nine times in ten, but another choice of orbitals often changes a share by 10 to 60% of itself, and typically moves a centre by 0.1 eV, or by 0.3 for an early metal's d and 0.7 for a metal's p."}, "notes": ["Our DFT code projects the states on free atoms' orbitals, made orthogonal by Löwdin's method, and our own script averages over energy, so counts and shares are approximate.", "A shell's centre is the mean energy of the middle 80% of its filled states, over all its element's atoms, and its marks are the means around their 10% and 90% points. Its count includes its share of the bonds, so a formally empty shell has one too.", "Energies are from the Fermi level, and states are counted down to −12 eV, or −17 for Y 4d, In 5s and In 5p. A shell may have gaps between its marks, so its centre is a mean and needn't be a level. Weight in a distant band can pull a mark far out, and the centre too.", "Densities of states are of both spins, and are converged to about 5%, except beside narrow peaks and in dips. Those at the Fermi level are averaged over about 0.1 eV, so beside a steep edge they take in its tail.", "The rest of the states lies in shells that aren't named, such as most elements' outer s, or in no orbital, as between the atoms. Most metals' empty p shells aren't projected on, so their neighbours' counts and shares take in part of that weight.", "The d shell of Y is wide enough to take in part of the neighbours' states, so its weight in the filled states and at the Fermi level can be too high.", "These states are calculated without spin–orbit coupling, which would split In 5p."], "structure": {"cell": {"a": 3.456, "c": 7.827}, "sites": [["Y", "2g", 0, 0, 0.2143], ["Rh", "1c", 0.5, 0.5, 0], ["In", "1d", 0.5, 0.5, 0.5]], "relaxed_in": "r²SCAN", "starting_structure": "a guess, made by putting other elements into a structure that a learned potential had relaxed, and scaling its cell"}, "values": {"filled_shells": {"Y 4d": {"electrons_per_atom": 2.0, "centre_eV": -2.25, "lower_mark_eV": -4.4, "upper_mark_eV": -0.5}, "Rh 4d": {"electrons_per_atom": 8.4, "centre_eV": -2.49, "lower_mark_eV": -3.3, "upper_mark_eV": -1.4}, "In 5s": {"electrons_per_atom": 1.2, "centre_eV": -5.75, "lower_mark_eV": -7.5, "upper_mark_eV": -2.7}, "In 5p": {"electrons_per_atom": 2.3, "centre_eV": -2.13, "lower_mark_eV": -5.4, "upper_mark_eV": -0.5}}, "states_at_the_fermi_level_per_eV_per_atom": 0.55, "mean_states_per_eV_per_atom_in_ranges_from_the_fermi_level": {"−1.5 to 0 eV": 0.59, "−0.3 to 0 eV": 0.51, "0 to 0.3 eV": 0.62, "0 to 1.5 eV": 0.75}, "shares_at_the_fermi_level_percent": {"Y 4d": 37, "Rh 4d": 32, "In 5p": 18, "In 5s": 2, "the rest": 11}, "states_at_the_fermi_level_per_eV_per_atom_of_its_element": {"Y 4d": 0.41, "Rh 4d": 0.7, "In 5s": 0.055, "In 5p": 0.38}}, "ground_state": {"method": "r²SCAN", "program": "our DFT code", "energy_above_hull_meV_per_atom": 44, "magnetic_order": "none"}, "notes_on_the_results": {"notes": ["Within 1.5 eV of the Fermi level the density of states, per eV and atom and averaged over about 0.1 eV, is highest (1.24) at +1.30 eV. Within 1.5 eV of the Fermi level it is lowest (0.40) at −0.45 eV."]}, "run_times": {"this_property": ["Our DFT code, r²SCAN single point with density of states (4 atoms, 500 k-points, 3,249-point k-mesh for the density of states): 19 s on 4 vCPUs (AMD EPYC)."]}}